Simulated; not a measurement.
{"formula": "Bi4Ru2O11", "space_group": "P-1", "property": "effective masses", "method": {"name": "r²SCAN without spin–orbit coupling or phonons, as the bare bands' conductivity masses, averaged over each edge's carriers at 300 K", "program": "The DFT code and BoltzTraP2 26.3.1", "known_error": "We have no test on magnets or on bands as narrow as its holes', whose masses depend strongly on the functional, and whose real carriers often hop as small polarons."}, "notes": ["A carrier's mass is the harmonic mean over directions.", "The distance to the next band is the least at one k-point, among the states within 0.1 eV of the edge.", "Spin–orbit coupling on its heavy atoms can change the masses markedly.", "The moments are held in their order, which a real crystal may have lost at 300 K. Another order, even of nearly the same energy, can halve or double a heavy mass.", "Values are capped at 50 mₑ. A heavier mass is only rough, and the interpolation's noise can make it far too light.", "The remaining notes are on the crystal's structure and ground state.", "The magnetic orders were compared without spin–orbit coupling, which is strong on Ru, and can change which is lowest.", "r²SCAN can choose the wrong magnetic order, or give one to a crystal that really has none."], "caution": "Some of these results are doubtful; see the notes after them.", "structure": {"cell": {"a": 6.494, "b": 7.497, "c": 9.854, "alpha": 79.18, "beta": 88.64, "gamma": 89.96}, "sites": [["Bi", "2i", 0.0232, 0.0493, 0.3218], ["Bi", "2i", 0.1026, 0.5476, 0.3318], ["Bi", "2i", 0.2558, 0.3739, 0.0183], ["Bi", "2i", 0.253, 0.8753, 0.0216], ["Ru", "2i", 0.431, 0.2041, 0.6857], ["Ru", "2i", 0.4347, 0.7032, 0.6885], ["O", "2i", 0.0371, 0.0882, 0.1052], ["O", "2i", 0.0831, 0.6142, 0.1139], ["O", "2i", 0.1404, 0.2465, 0.6502], ["O", "2i", 0.1391, 0.668, 0.6744], ["O", "2i", 0.2725, 0.2744, 0.268], ["O", "2i", 0.2764, 0.8449, 0.2659], ["O", "2i", 0.3481, 0.946, 0.7167], ["O", "2i", 0.3865, 0.1825, 0.8858], ["O", "2i", 0.4093, 0.6328, 0.896], ["O", "2i", 0.5044, 0.5428, 0.3267], ["O", "2i", 0.492, 0.7866, 0.5011]], "relaxed_in": "r²SCAN", "starting_structure": "a guess, made by putting other elements into another crystal's structure, and relaxing or resizing it with learned potentials"}, "values": {"electron_mass_mₑ": 0.62, "electron_masses_by_direction_mₑ": {"at 11° from [1−10]": 0.39, "at 19° from [110]": 0.44, "normal to the ab plane": "over 50"}, "electron_density_of_states_mass_mₑ": 1.4, "effective_density_of_conduction_states_at_300_K_per_cm3": 4.2e+19, "distance_to_the_next_conduction_band_of_its_spin_eV": 0.18, "hole_mass_mₑ": 3.3, "hole_masses_by_direction_mₑ": {"at 4° from the normal to the ab plane": 1.7, "at 9° from a": 5.3, "at 8° from b": 6.7}, "hole_density_of_states_mass_mₑ": 4.6, "effective_density_of_valence_states_at_300_K_per_cm3": 2.5e+20, "distance_to_the_next_valence_band_of_its_spin_eV": 0.0}, "ground_state": {"method": "r²SCAN", "program": "dft", "energy_above_hull_meV_per_atom": 2, "magnetic_order": "antiferromagnetic"}, "notes_on_the_results": {"notes": ["Electrons: 0.39 mₑ at 11° from [1−10], 0.44 at 19° from [110] and 600 normal to the ab plane, with a harmonic mean of 0.62. Their density-of-states mass, with all bands and valleys, is 1.40 mₑ. At the edge's own wavevector, the next band of its spin lies 0.24 eV higher. Among the states within 0.1 eV of the edge, that vertical distance falls to about 0.18 eV.", "The gap of these bands, 0.41 eV, is well under HSE06's, 1.35, but HSE06 can overstate the gaps of such compounds, so either may be the nearer.", "The real crystal may be a metal, without these band edges.", "The magnetic cell is twice as large as the crystal's primitive cell. That folds the bands, so the next band can be the same one, brought from another wavevector.", "The remaining notes are on the crystal's structure and ground state.", "The ground state's band edges weren't searched for again with spin–orbit coupling, so its gap with that may be too wide.", "Without a U, the gap in r²SCAN of a compound with moments on an open d shell can be several times too narrow."]}, "run_times": {"this_property": ["r²SCAN single point with band energies, 11 runs (68 atoms, 48 k-points, spin-polarised): from 89 s (bands at 2 k-points) to 6.3 min (bands at 160 k-points) on 16 vCPUs (AMD EPYC), summing to 50 min.", "BoltzTraP2, band interpolation and Boltzmann transport (68 atoms, 26 bands, 561 irreducible k-points): 29 s on 4 vCPUs (Intel Xeon).", "Together these used 13 vCPU-hours."]}}